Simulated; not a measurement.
{"formula": "Hf5NbRu6", "space_group": "Immm", "property": "Bader charges", "method": {"name": "r²SCAN, with Bader's analysis of the density", "program": "our DFT code", "known_error": "In our tests on over 100 crystals, our DFT code's and VASP's mean charges of an element differed by 0.01 e in the median, and by about 0.3 e at most, in perchlorates, where our DFT code's match a calculation with all the electrons."}, "notes": ["Sites are numbered by element in the order of the structure's list, and are given only where an element's atoms differ by 0.05 e or more.", "A Bader charge is not an oxidation state: in a salt it's usually smaller, and in an alloy it also counts how the atoms share the space.", "Our own script averages the atoms' charges, and gives any maximum of the density on a bond between two like atoms of a non-metal or metalloid to those atoms.", "Electrons between the atoms, as in an electride, count as an atom's unless the density has a maximum there.", "The values leave out spin–orbit coupling."], "values": {"mean_charges_e": {"Hf": 1.57, "Nb": 1.14, "Ru": -1.5}, "charges_of_unlike_sites_e": {"Ru1": -1.46, "Ru2": -1.51}, "mean_basin_volumes_Å3": {"Hf": 12.7, "Nb": 13.8, "Ru": 20.4}}, "structure": {"cell": {"a": 4.549, "b": 6.436, "c": 13.639}, "sites": [["Hf", "2a", 0, 0, 0], ["Hf", "4i", 0, 0, 0.3343], ["Hf", "4j", 0.5, 0, 0.167], ["Nb", "2d", 0.5, 0, 0.5], ["Ru", "4h", 0, 0.2475, 0.5], ["Ru", "8l", 0, 0.2514, 0.1653]], "relaxed_in": "r²SCAN", "starting_structure": "a guess, made by putting other elements into another crystal's structure, and relaxing or resizing it with learned potentials"}, "ground_state": {"method": "r²SCAN", "program": "our DFT code", "energy_above_hull_meV_per_atom": 18, "magnetic_order": "none"}, "run_times": {"this_property": ["Our DFT code, r²SCAN single point with Bader charges (12 atoms, 480 k-points): 16 s on 16 vCPUs (AMD EPYC)."]}}